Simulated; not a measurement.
{"property": "nucleation of a metal on a surface: a small cluster, flat against heaped", "metal": "Pd", "atoms": 2, "substrate": "bare monoclinic HfO₂(-111)", "series": ["Pd clusters on bare monoclinic HfO₂(-111), by the number of atoms", "Clusters of 2 atoms on bare monoclinic HfO₂(-111), by the metal", "Clusters of 2 Pd atoms, by the substrate"], "slab": "The slab was cut from the bulk crystal, with 3 trilayers, of which the lowest is held. Its back is bare and relaxed. Its cell has 108 atoms.", "method": "Plane-wave PAW DFT, with a dipole correction, a 2×2 k-mesh and 0.03 eV of Gaussian smearing, from which the energies are extrapolated to none. r²SCAN+rVV10 (cutoff 570 eV) chose the structures. PBEsol (510 eV) and rev-vdW-DF2 (510 eV) relaxed those again wherever they give a value, with no wider search. All are on r²SCAN+rVV10's lattice. HSE06+D3(BJ) (510 eV) gives single points on r²SCAN+rVV10's structures. In the DFT code each final energy had a search for lower electronic states with collinear spins, which doesn't try every magnetic order. There is no spin–orbit, zero-point or thermal term, and no vibrations were calculated. The free atom is in each method's lowest state, which needn't be the real atom's.", "search": "The learned potentials PET-MAD-S v1.6.0 and PET-OMat-S v1.0.0 (with D3) and a third one relaxed 350 random, grown and altered starts, and any that split or came within 4.3 Å of its periodic image was dropped. r²SCAN+rVV10 at 450 eV on a 1×1 k-mesh shifted off Γ began to relax 11 of their low structures, and went on with 5, of which 2 had the full settings. A potential also chose some of the relaxations' steps, but every structure here ends on DFT's own forces (at most 0.06 eV/Å, or 0.08 in the other relaxed methods).", "definitions": "A cluster is heaped if an atom sits on top of others, or stands over 1.2 Å above one and clearly further from the slab, so an upright one counts. Any other is called flat, and can be tilted, puckered or even three-dimensional. Either may be a saddle. One under which a bond of the slab has parted counts apart, as reacted. Reactions, alloying and defects weren't searched for. But for their difference, the energies are of the lower of flat and heaped, and a positive binding is a gain.", "known_errors": "This method missed our own marks against measurements. In r²SCAN+rVV10, dimers' binding on metals had a median error of 47% (0.09 eV; always guessing the measured median gives 34%), too strong in 6 of 14, with the right sign in 10 of 11 changes over 0.1 eV. Lone atoms' binding, nearly all on metals, had a median error of 26% (0.53 eV; always guessing the measured median gives 15%), too strong in 21 of 26, with the right sign in 48 of 62 changes over 0.1 eV. Whether the flat cluster of six is the lower gave the observed wetting in 50 of 59 pairs, and wrongly said 'wets' in 9 and 'does not wet' in 0, while guessing that metals alone are wetted gets 50. No nitride, silica or passivated face was among these. A search of twice the effort from another seed, on 25 random pairs of this sort, ended over 0.1 eV lower for 8 of 129 structures and as much higher for 1 (by at most 1.2 eV, or 11% of that one's binding against free atoms). It found 6 forms that the first hadn't, and missed 3. With a denser mesh (and a metal one layer thicker) or a wider sheet, the binding per atom of 12 clusters of four against free atoms moved by at most 0.09 eV (2%). Heaped less flat moved by at most 0.11 eV (10% of its mean size), but for one case whose new search missed the lowest heap, by 2.0 eV.", "doubts": ["Bulk Pd is magnetic in r²SCAN+rVV10, which the real metal isn't."], "energies_eV": {"binding per atom, against lone adatoms": {"r²SCAN+rVV10": 0.17, "PBEsol": 0.14, "rev-vdW-DF2": 0.14, "HSE06+D3(BJ)": 0.05}, "binding of the last atom, against a lone adatom": {"r²SCAN+rVV10": 0.34, "PBEsol": 0.27, "rev-vdW-DF2": 0.29, "HSE06+D3(BJ)": 0.1}, "energy per atom over the bulk metal": {"r²SCAN+rVV10": 1.89, "PBEsol": 2.0, "rev-vdW-DF2": 1.83}, "binding per atom, against free atoms": {"r²SCAN+rVV10": 2.55, "PBEsol": 2.44, "rev-vdW-DF2": 2.2, "HSE06+D3(BJ)": 1.96}}, "agreement_on_the_sign": {"binding per atom, against lone adatoms": "all 4 methods agree"}, "forms_not_found": {"heaped": "The potentials' search gave no heaped structure, so DFT tried none."}, "structures_in_r²SCAN+rVV10": {"surface_cell_ang": [[11.87, 0.0], [-4.94, 11.03]], "flat": {"shape": "a line", "raised_atoms": 0, "distances_between_neighbours_ang": [2.65], "each_atom's_nearest_in_the_slab_ang": ["O 2.19, O 2.31", "O 2.22, O 2.43"], "heights_over_the_clean_slab's_highest_atom_but_H_ang": [0.8, 0.66], "largest_move_of_a_slab_atom_but_H_ang": 0.42, "bader_charge_e": -0.03, "atoms'_Hirshfeld_moments_muB": [0.5, -0.5], "moment_of_the_cell_muB": 0.0, "highest_filled_and_lowest_empty_level_on_the_mesh_from_the_vacuum_eV": [-4.83, -3.83], "binding_within_the_cluster_lifted_off_and_frozen_eV": 1.42, "binding_of_that_frozen_cluster_to_the_slab_eV": 3.67, "distance_to_its_periodic_image_ang": 9.8, "atoms_from_its_middle_ang": ["Pd -0.10 -1.32 0.07", "Pd 0.10 1.32 -0.07"], "nearest_slab_atoms_ang": ["O -0.87 -1.04 -1.96", "O -0.09 1.37 -2.28", "O -0.53 -3.45 -0.70", "O 0.06 3.66 -0.74", "Hf 1.15 -0.45 -2.12", "Hf -2.07 0.75 -1.90", "Hf 1.23 2.99 -2.23", "Hf -2.15 -2.70 -1.66", "O -2.63 2.84 -1.30", "O 1.54 -2.46 -2.67"]}}, "states_in_HSE06+D3(BJ)": {"flat": {"moment_of_the_cell_muB": 0.0, "highest_filled_and_lowest_empty_level_on_the_mesh_from_the_vacuum_eV": [-5.18, -3.29]}, "clean slab": {"band_edges_from_the_vacuum_on_a_2x2_mesh_through_Gamma_eV": [-7.52, -1.91]}}, "lone_adatom": {"binding_against_the_free_atom_eV": {"r²SCAN+rVV10": 2.38, "PBEsol": 2.31, "rev-vdW-DF2": 2.05, "HSE06+D3(BJ)": 1.91}, "in_r²SCAN+rVV10": {"each_atom's_nearest_in_the_slab_ang": ["O 2.27, O 2.32, Hf 2.58"], "heights_over_the_clean_slab's_highest_atom_but_H_ang": [0.62], "largest_move_of_a_slab_atom_but_H_ang": 0.29, "bader_charge_e": 0.06, "atoms'_Hirshfeld_moments_muB": [0.0], "moment_of_the_cell_muB": 0.0, "highest_filled_and_lowest_empty_level_on_the_mesh_from_the_vacuum_eV": [-5.25, -2.56]}}, "free_atom's_unpaired_electrons": {"r²SCAN+rVV10": 0.0, "PBEsol": 0.0, "rev-vdW-DF2": 0.0, "HSE06+D3(BJ)": 0.0}, "bulk_metal_cohesive_energy_eV": {"r²SCAN+rVV10": 4.44, "PBEsol": 4.44, "rev-vdW-DF2": 4.02}, "clean_slab_in_r²SCAN+rVV10": {"band_edges_from_the_vacuum_on_a_2x2_mesh_through_Gamma_eV": [-6.84, -2.35]}, "run_times": ["relaxations with a learned potential, and not DFT, 5 runs (109 to 110 atoms): 1 to 16 s each on one shared H100.", "search for a cluster's structures on the learned potential PET-MAD-S v1.6.0, 2 runs (109 to 110 atoms): 276 to 432 s each on 8 vCPUs (AMD EPYC, Intel Xeon).", "search for a cluster's structures on the learned potential PET-OMat-S v1.0.0, 2 runs (109 to 110 atoms): 228 to 290 s each on 8 vCPUs (AMD EPYC, Intel Xeon).", "r²SCAN+rVV10 points of a first look at a cluster, in the DFT code, 10 runs (109 to 110 atoms): 208 to 655 s each on 8 vCPUs (AMD EPYC, Intel Xeon).", "r²SCAN+rVV10 points of a first look at a cluster (first steps chosen on PET-MAD-S v1.6.0, corrected to them), in the DFT code, 7 runs (109 to 110 atoms): 209 to 837 s each on 8 vCPUs (AMD EPYC, Intel Xeon).", "r²SCAN+rVV10 points of a first look at a cluster (first steps chosen on PET-OMat-S v1.0.0, corrected to them), in the DFT code, 5 runs (109 to 110 atoms): 190 to 1,149 s each on 8 vCPUs (AMD EPYC, Intel Xeon).", "r²SCAN+rVV10 points that relax a cluster (first steps chosen on PET-MAD-S v1.6.0, corrected to them), in the DFT code, 4 runs (109 to 110 atoms): 116 to 364 s each on 8 vCPUs (AMD EPYC, Intel Xeon).", "r²SCAN+rVV10 points that relax a cluster, in the DFT code, 4 runs (109 to 110 atoms): 88 to 178 s each on 8 vCPUs (AMD EPYC, Intel Xeon).", "r²SCAN+rVV10 points that relax a cluster, with the search for lower states (first steps chosen on PET-MAD-S v1.6.0, corrected to them), in the DFT code, 2 runs (110 atoms): 887 to 1,487 s each on 16 vCPUs (Intel Xeon).", "PBEsol points that relax a cluster, with the search for lower states (first steps chosen on PET-MAD-S v1.6.0, corrected to them), in the DFT code (110 atoms): 957 s on 16 vCPUs (Intel Xeon).", "rev-vdW-DF2 points that relax a cluster, with the search for lower states (first steps chosen on PET-MAD-S v1.6.0, corrected to them), in the DFT code (110 atoms): 781 s on 16 vCPUs (AMD EPYC).", "HSE06+D3(BJ) single point of a cluster on its slab, with the search for lower states, in the DFT code (110 atoms): 2,696 s on 32 vCPUs (Intel Xeon).", "r²SCAN+rVV10 single points of a cluster lifted off its slab, with the search for lower states, in the DFT code (2 atoms): 105 s on 8 vCPUs (AMD EPYC 9755).", "r²SCAN+rVV10 relaxation of a clean slab (108 atoms): 353 s on 16 vCPUs (AMD EPYC).", "test of whether clusters break a slab's bonds, on the learned potential PET-MAD-S v1.6.0 (112 atoms): 429 s on 4 vCPUs (AMD EPYC).", "test of whether clusters break a slab's bonds, on the learned potential PET-OMat-S v1.0.0 (112 atoms): 183 s on 4 vCPUs (AMD EPYC).", "drawing of a cluster's random starts, 14 runs (109 to 114 atoms): 1 to 3 s each on 4 vCPUs (AMD EPYC, Intel Xeon).", "r²SCAN+rVV10 points that relax a cluster (first steps chosen on PET-OMat-S v1.0.0, corrected to them), in the DFT code (109 atoms): 86 s on 8 vCPUs (AMD EPYC 9755).", "r²SCAN+rVV10 points that relax a cluster, with the search for lower states (first steps chosen on PET-OMat-S v1.0.0, corrected to them), in the DFT code (109 atoms): 738 s on 16 vCPUs (AMD EPYC).", "PBEsol relaxation of a clean slab, 2 runs (108 atoms): 50 to 159 s each on 16 vCPUs (AMD EPYC).", "PBEsol points that relax a cluster, with the search for lower states (first steps chosen on PET-OMat-S v1.0.0, corrected to them), in the DFT code (109 atoms): 686 s on 16 vCPUs (AMD EPYC 9755).", "rev-vdW-DF2 relaxation of a clean slab, 2 runs (108 atoms): 60 to 187 s each on 16 vCPUs (AMD EPYC).", "rev-vdW-DF2 points that relax a cluster, with the search for lower states (first steps chosen on PET-OMat-S v1.0.0, corrected to them), in the DFT code (109 atoms): 613 s on 16 vCPUs (AMD EPYC 9755).", "HSE06+D3(BJ) single point, with no result as it ran out of memory: 4,292 s on 32 vCPUs (Intel Xeon).", "HSE06+D3(BJ) single point of a cluster on its slab, with the search for lower states, in the DFT code (109 atoms): 4,926 s on 60 vCPUs (Intel Xeon).", "r²SCAN+rVV10 single point of a clean slab, with the search for lower states, in the DFT code (108 atoms): 292 s on 16 vCPUs (AMD EPYC).", "r²SCAN+rVV10 states of a free atom in the DFT code (1 atoms): 141 s on 8 vCPUs (AMD EPYC).", "r²SCAN+rVV10 relaxation of a bulk metal in the DFT code (1 atoms): 12 s on 8 vCPUs (AMD EPYC).", "r²SCAN+rVV10 single point of a clean slab, for its band edges, in the DFT code (108 atoms): 10 s on one H200.", "PBEsol single point of a clean slab, with the search for lower states, in the DFT code (108 atoms): 125 s on 16 vCPUs (AMD EPYC).", "PBEsol states of a free atom in the DFT code (1 atoms): 21 s on 8 vCPUs (AMD EPYC).", "PBEsol relaxation of a bulk metal in the DFT code (1 atoms): 9 s on 8 vCPUs (AMD EPYC).", "rev-vdW-DF2 single point of a clean slab, with the search for lower states, in the DFT code (108 atoms): 132 s on 16 vCPUs (AMD EPYC).", "rev-vdW-DF2 states of a free atom in the DFT code (1 atoms): 38 s on 8 vCPUs (AMD EPYC).", "rev-vdW-DF2 relaxation of a bulk metal in the DFT code (1 atoms): 10 s on 8 vCPUs (AMD EPYC).", "HSE06+D3(BJ) single point of a clean slab, with the search for lower states, in the DFT code (108 atoms): 84 s on one H200.", "HSE06+D3(BJ) states of a free atom in the DFT code (1 atoms): 50 s on 8 vCPUs (Intel Xeon).", "HSE06+D3(BJ) single point of a clean slab, for its band edges, in the DFT code (108 atoms): 15 s on one H200."]}